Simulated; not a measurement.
{"series": "Selective deposition: InCp [(cyclopentadienyl)indium] on a layer of SiMe₃(NMe₂) [(dimethylamino)trimethylsilane] on each surface", "what_changes": "the surface", "about": "These values are gathered from the members' own records, and the series may have further members that aren't given here. A pair of members is compared in the methods that have both. The methods disagree on it if two put it in opposite orders, each by more than any stated margin, and it's otherwise too close to tell if one is within that margin. Signs are counted likewise. A percentage is null where the mean size is within the margin. Agreement between methods doesn't show that they're right.", "quantities": [{"quantity": "the whole precursor's adsorption energy on the full layer, in eV", "methods_and_checks": ["Plane-wave PAW DFT on slabs in the DFT code. Learned potentials proposed the structures, r²SCAN+rVV10 converged them, and any other method is a single point on those. Energies have no zero-point terms. Each member has the fastest of its searched reactions, by transition-state theory at 250 °C and 10 Pa, so the sort can change along the series. A product can fall back until its by-product leaves, or until a further step uses it up, which is assumed to take a second. An H atom that splits off an arriving molecule on a metal is assumed not to return. The layer is one packing in a small periodic cell, on an ideal slab, and a missing molecule repeats in every cell. A real layer has a range of gaps, and boundaries and dirt, and can spread aside to make room. A co-reactant can also change it, as by hydrolysing a silane's remaining ligands. So these numbers don't say whether a real film grows. No barrier in a layer has been checked against a measurement. Forty cases on layers were searched again, from another seed and with twice the effort. In r²SCAN+rVV10, 76 bound states moved by 0.06 eV on average (5% of the binding), and three were lower by 0.2 to 0.9 eV. 126 reactions' tops moved by 0.15 eV (13% of their mean distance from the gas's level): 12 were lower by 0.2 to 1.3 eV, and 14 higher by 0.2 to 1.0. So the fastest rate at 250 °C moved over a hundredfold on 17 of 75 faces. Both searches share their potentials and their rules for sites, and can miss the same path. These are calculated steps on ideal slabs, and no forecast of whether or where a film grows, even where the methods agree. A rule that we built on such steps called 22 of 50 published cases of selective deposition rightly (44%), where always saying “no selectivity” gets 25."], "members": [{"member": "amorphous Al₂O₃ with 7.2 OH per nm²", "r²SCAN+rVV10": -0.59, "rev-vdW-DF2": -0.46, "optB88-vdW": -0.73, "HSE06-D3(BJ)": -0.66, "ωB97M-V": -0.74}, {"member": "amorphous HfO₂ with 6.7 OH per nm²", "r²SCAN+rVV10": -0.67, "rev-vdW-DF2": -0.54, "optB88-vdW": -0.81, "HSE06-D3(BJ)": -0.75, "ωB97M-V": -0.77}, {"member": "amorphous SiO₂ with 4.1 OH per nm²", "r²SCAN+rVV10": -0.44, "rev-vdW-DF2": -0.38, "optB88-vdW": -0.58, "HSE06-D3(BJ)": -0.48, "ωB97M-V": -0.52}, {"member": "bare Mo(110)", "note": "It binds more strongly beyond a barrier to its entry.", "r²SCAN+rVV10": -0.42, "rev-vdW-DF2": -0.36, "optB88-vdW": -0.51}], "agreement": {"margin": 0.1, "all methods": {"on_each_member's_sign": {"agree": 4, "disagree": 0}, "on_each_pair's_order": {"agree": 2, "disagree": 0, "too_close_to_tell": 4}}, "rev-vdW-DF2 against r²SCAN+rVV10": {"on_each_member's_sign": {"agree": 4, "disagree": 0}, "on_each_pair's_order": {"agree": 2, "disagree": 0, "too_close_to_tell": 4}, "mean_difference": 0.095, "mean_absolute_difference_as_percent_of_the_mean_size": 17.9, "mean_absolute_difference_in_changes_between_members_as_percent_of_their_mean_size": 31.1}, "optB88-vdW against r²SCAN+rVV10": {"on_each_member's_sign": {"agree": 4, "disagree": 0}, "on_each_pair's_order": {"agree": 4, "disagree": 0, "too_close_to_tell": 2}, "mean_difference": -0.128, "mean_absolute_difference_as_percent_of_the_mean_size": 24.1, "mean_absolute_difference_in_changes_between_members_as_percent_of_their_mean_size": 16.7}, "HSE06-D3(BJ) against r²SCAN+rVV10": {"on_each_member's_sign": {"agree": 3, "disagree": 0}, "on_each_pair's_order": {"agree": 2, "disagree": 0, "too_close_to_tell": 1}, "mean_difference": -0.0633, "mean_absolute_difference_as_percent_of_the_mean_size": 11.2, "mean_absolute_difference_in_changes_between_members_as_percent_of_their_mean_size": 17.4}, "ωB97M-V against r²SCAN+rVV10": {"on_each_member's_sign": {"agree": 3, "disagree": 0}, "on_each_pair's_order": {"agree": 2, "disagree": 0, "too_close_to_tell": 1}, "mean_difference": -0.11, "mean_absolute_difference_as_percent_of_the_mean_size": 19.4, "mean_absolute_difference_in_changes_between_members_as_percent_of_their_mean_size": 30.4}}}, {"quantity": "the energy of the fastest reaction's top on the full layer, from the reactants, in eV", "methods_and_checks": ["Plane-wave PAW DFT on slabs in the DFT code. Learned potentials proposed the structures, r²SCAN+rVV10 converged them, and any other method is a single point on those. Energies have no zero-point terms. Each member has the fastest of its searched reactions, by transition-state theory at 250 °C and 10 Pa, so the sort can change along the series. A product can fall back until its by-product leaves, or until a further step uses it up, which is assumed to take a second. An H atom that splits off an arriving molecule on a metal is assumed not to return. The layer is one packing in a small periodic cell, on an ideal slab, and a missing molecule repeats in every cell. A real layer has a range of gaps, and boundaries and dirt, and can spread aside to make room. A co-reactant can also change it, as by hydrolysing a silane's remaining ligands. So these numbers don't say whether a real film grows. No barrier in a layer has been checked against a measurement. Forty cases on layers were searched again, from another seed and with twice the effort. In r²SCAN+rVV10, 76 bound states moved by 0.06 eV on average (5% of the binding), and three were lower by 0.2 to 0.9 eV. 126 reactions' tops moved by 0.15 eV (13% of their mean distance from the gas's level): 12 were lower by 0.2 to 1.3 eV, and 14 higher by 0.2 to 1.0. So the fastest rate at 250 °C moved over a hundredfold on 17 of 75 faces. Both searches share their potentials and their rules for sites, and can miss the same path. These are calculated steps on ideal slabs, and no forecast of whether or where a film grows, even where the methods agree. A rule that we built on such steps called 22 of 50 published cases of selective deposition rightly (44%), where always saying “no selectivity” gets 25."], "members": [{"member": "amorphous Al₂O₃ with 7.2 OH per nm²", "note": "O–H* + InCp → O–In* + CpH.", "r²SCAN+rVV10": 0.34, "rev-vdW-DF2": 0.47, "optB88-vdW": 0.17, "HSE06-D3(BJ)": 0.31, "ωB97M-V": 0.31}, {"member": "amorphous HfO₂ with 6.7 OH per nm²", "note": "O–H* + InCp → O–In* + CpH.", "r²SCAN+rVV10": 0.56, "rev-vdW-DF2": 0.64, "optB88-vdW": 0.32, "HSE06-D3(BJ)": 0.41, "ωB97M-V": 0.65}, {"member": "amorphous SiO₂ with 4.1 OH per nm²", "note": "O–H* + InCp → O–In* + CpH.", "r²SCAN+rVV10": 1.1, "rev-vdW-DF2": 1.22, "optB88-vdW": 0.95, "HSE06-D3(BJ)": 1.1, "ωB97M-V": 1.12}, {"member": "bare Mo(110)", "note": "InCp → C₅H₄In* + H*, by C–H scission. Its top is a constrained structure, and no saddle. Somewhere on its path inhibitors have moved across the face, with no barrier calculated for that.", "r²SCAN+rVV10": -0.05, "rev-vdW-DF2": 0.1, "optB88-vdW": 0.0}], "agreement": {"margin": 0.1, "all methods": {"on_each_member's_sign": {"agree": 3, "disagree": 0, "too_close_to_tell": 1}, "on_each_pair's_order": {"agree": 5, "disagree": 0, "too_close_to_tell": 1}}, "rev-vdW-DF2 against r²SCAN+rVV10": {"on_each_member's_sign": {"agree": 3, "disagree": 0, "too_close_to_tell": 1}, "on_each_pair's_order": {"agree": 6, "disagree": 0}, "mean_difference": 0.12, "mean_absolute_difference_as_percent_of_the_mean_size": 23.4, "mean_absolute_difference_in_changes_between_members_as_percent_of_their_mean_size": 6.0}, "optB88-vdW against r²SCAN+rVV10": {"on_each_member's_sign": {"agree": 3, "disagree": 0, "too_close_to_tell": 1}, "on_each_pair's_order": {"agree": 6, "disagree": 0}, "mean_difference": -0.128, "mean_absolute_difference_as_percent_of_the_mean_size": 29.8, "mean_absolute_difference_in_changes_between_members_as_percent_of_their_mean_size": 24.3}, "HSE06-D3(BJ) against r²SCAN+rVV10": {"on_each_member's_sign": {"agree": 3, "disagree": 0}, "on_each_pair's_order": {"agree": 2, "disagree": 0, "too_close_to_tell": 1}, "mean_difference": -0.06, "mean_absolute_difference_as_percent_of_the_mean_size": 9.0, "mean_absolute_difference_in_changes_between_members_as_percent_of_their_mean_size": 19.7}, "ωB97M-V against r²SCAN+rVV10": {"on_each_member's_sign": {"agree": 3, "disagree": 0}, "on_each_pair's_order": {"agree": 3, "disagree": 0}, "mean_difference": 0.0267, "mean_absolute_difference_as_percent_of_the_mean_size": 7.0, "mean_absolute_difference_in_changes_between_members_as_percent_of_their_mean_size": 15.8}}}, {"quantity": "the whole precursor's adsorption energy on the layer with one molecule missing, in eV", "methods_and_checks": ["Plane-wave PAW DFT on slabs in the DFT code. Learned potentials proposed the structures, r²SCAN+rVV10 converged them, and any other method is a single point on those. Energies have no zero-point terms. Each member has the fastest of its searched reactions, by transition-state theory at 250 °C and 10 Pa, so the sort can change along the series. A product can fall back until its by-product leaves, or until a further step uses it up, which is assumed to take a second. An H atom that splits off an arriving molecule on a metal is assumed not to return. The layer is one packing in a small periodic cell, on an ideal slab, and a missing molecule repeats in every cell. A real layer has a range of gaps, and boundaries and dirt, and can spread aside to make room. A co-reactant can also change it, as by hydrolysing a silane's remaining ligands. So these numbers don't say whether a real film grows. No barrier in a layer has been checked against a measurement. Forty cases on layers were searched again, from another seed and with twice the effort. In r²SCAN+rVV10, 76 bound states moved by 0.06 eV on average (5% of the binding), and three were lower by 0.2 to 0.9 eV. 126 reactions' tops moved by 0.15 eV (13% of their mean distance from the gas's level): 12 were lower by 0.2 to 1.3 eV, and 14 higher by 0.2 to 1.0. So the fastest rate at 250 °C moved over a hundredfold on 17 of 75 faces. Both searches share their potentials and their rules for sites, and can miss the same path. These are calculated steps on ideal slabs, and no forecast of whether or where a film grows, even where the methods agree. A rule that we built on such steps called 22 of 50 published cases of selective deposition rightly (44%), where always saying “no selectivity” gets 25."], "members": [{"member": "amorphous Al₂O₃ with 7.2 OH per nm²", "r²SCAN+rVV10": -0.87, "rev-vdW-DF2": -0.76, "optB88-vdW": -1.04, "HSE06-D3(BJ)": -0.99, "ωB97M-V": -0.99}, {"member": "amorphous HfO₂ with 6.7 OH per nm²", "r²SCAN+rVV10": -0.74, "rev-vdW-DF2": -0.61, "optB88-vdW": -0.87, "HSE06-D3(BJ)": -0.92, "ωB97M-V": -0.85}, {"member": "amorphous SiO₂ with 4.1 OH per nm²", "r²SCAN+rVV10": -0.58, "rev-vdW-DF2": -0.54, "optB88-vdW": -0.76, "HSE06-D3(BJ)": -0.66, "ωB97M-V": -0.67}, {"member": "bare Mo(110)", "r²SCAN+rVV10": -2.44, "rev-vdW-DF2": -2.08, "optB88-vdW": -2.02}], "agreement": {"margin": 0.1, "all methods": {"on_each_member's_sign": {"agree": 4, "disagree": 0}, "on_each_pair's_order": {"agree": 4, "disagree": 0, "too_close_to_tell": 2}}, "rev-vdW-DF2 against r²SCAN+rVV10": {"on_each_member's_sign": {"agree": 4, "disagree": 0}, "on_each_pair's_order": {"agree": 5, "disagree": 0, "too_close_to_tell": 1}, "mean_difference": 0.16, "mean_absolute_difference_as_percent_of_the_mean_size": 13.8, "mean_absolute_difference_in_changes_between_members_as_percent_of_their_mean_size": 17.2}, "optB88-vdW against r²SCAN+rVV10": {"on_each_member's_sign": {"agree": 4, "disagree": 0}, "on_each_pair's_order": {"agree": 6, "disagree": 0}, "mean_difference": -0.015, "mean_absolute_difference_as_percent_of_the_mean_size": 19.4, "mean_absolute_difference_in_changes_between_members_as_percent_of_their_mean_size": 32.2}, "HSE06-D3(BJ) against r²SCAN+rVV10": {"on_each_member's_sign": {"agree": 3, "disagree": 0}, "on_each_pair's_order": {"agree": 2, "disagree": 0, "too_close_to_tell": 1}, "mean_difference": -0.127, "mean_absolute_difference_as_percent_of_the_mean_size": 17.4, "mean_absolute_difference_in_changes_between_members_as_percent_of_their_mean_size": 34.5}, "ωB97M-V against r²SCAN+rVV10": {"on_each_member's_sign": {"agree": 3, "disagree": 0}, "on_each_pair's_order": {"agree": 3, "disagree": 0}, "mean_difference": -0.107, "mean_absolute_difference_as_percent_of_the_mean_size": 14.6, "mean_absolute_difference_in_changes_between_members_as_percent_of_their_mean_size": 10.3}}}, {"quantity": "the energy of the fastest reaction's top on the layer with one molecule missing, from the reactants, in eV", "methods_and_checks": ["Plane-wave PAW DFT on slabs in the DFT code. Learned potentials proposed the structures, r²SCAN+rVV10 converged them, and any other method is a single point on those. Energies have no zero-point terms. Each member has the fastest of its searched reactions, by transition-state theory at 250 °C and 10 Pa, so the sort can change along the series. A product can fall back until its by-product leaves, or until a further step uses it up, which is assumed to take a second. An H atom that splits off an arriving molecule on a metal is assumed not to return. The layer is one packing in a small periodic cell, on an ideal slab, and a missing molecule repeats in every cell. A real layer has a range of gaps, and boundaries and dirt, and can spread aside to make room. A co-reactant can also change it, as by hydrolysing a silane's remaining ligands. So these numbers don't say whether a real film grows. No barrier in a layer has been checked against a measurement. Forty cases on layers were searched again, from another seed and with twice the effort. In r²SCAN+rVV10, 76 bound states moved by 0.06 eV on average (5% of the binding), and three were lower by 0.2 to 0.9 eV. 126 reactions' tops moved by 0.15 eV (13% of their mean distance from the gas's level): 12 were lower by 0.2 to 1.3 eV, and 14 higher by 0.2 to 1.0. So the fastest rate at 250 °C moved over a hundredfold on 17 of 75 faces. Both searches share their potentials and their rules for sites, and can miss the same path. These are calculated steps on ideal slabs, and no forecast of whether or where a film grows, even where the methods agree. A rule that we built on such steps called 22 of 50 published cases of selective deposition rightly (44%), where always saying “no selectivity” gets 25."], "members": [{"member": "amorphous Al₂O₃ with 7.2 OH per nm²", "note": "O–H* + InCp → O–In* + CpH. Somewhere on its path other bonds changed too, or an inhibitor was pushed up.", "r²SCAN+rVV10": -0.02, "rev-vdW-DF2": -0.01, "optB88-vdW": -0.3, "HSE06-D3(BJ)": -0.1, "ωB97M-V": 0.05}, {"member": "amorphous HfO₂ with 6.7 OH per nm²", "note": "O–H* + InCp → O–In* + CpH.", "r²SCAN+rVV10": 0.04, "rev-vdW-DF2": 0.13, "optB88-vdW": -0.12, "HSE06-D3(BJ)": -0.01, "ωB97M-V": 0.22}, {"member": "amorphous SiO₂ with 4.1 OH per nm²", "note": "O–H* + InCp → O–In* + CpH.", "r²SCAN+rVV10": 0.32, "rev-vdW-DF2": 0.32, "optB88-vdW": 0.1, "HSE06-D3(BJ)": 0.26, "ωB97M-V": 0.47}, {"member": "bare Mo(110)", "note": "InCp → In* + C₅H₅*.", "r²SCAN+rVV10": -2.06, "rev-vdW-DF2": -1.85, "optB88-vdW": -1.84}], "agreement": {"margin": 0.1, "all methods": {"on_each_member's_sign": {"agree": 1, "disagree": 1, "too_close_to_tell": 2}, "on_each_pair's_order": {"agree": 5, "disagree": 0, "too_close_to_tell": 1}}, "rev-vdW-DF2 against r²SCAN+rVV10": {"on_each_member's_sign": {"agree": 2, "disagree": 0, "too_close_to_tell": 2}, "on_each_pair's_order": {"agree": 5, "disagree": 0, "too_close_to_tell": 1}, "mean_difference": 0.0775, "mean_absolute_difference_as_percent_of_the_mean_size": 12.7, "mean_absolute_difference_in_changes_between_members_as_percent_of_their_mean_size": 9.9}, "optB88-vdW against r²SCAN+rVV10": {"on_each_member's_sign": {"agree": 1, "disagree": 0, "too_close_to_tell": 3}, "on_each_pair's_order": {"agree": 5, "disagree": 0, "too_close_to_tell": 1}, "mean_difference": -0.11, "mean_absolute_difference_as_percent_of_the_mean_size": 36.1, "mean_absolute_difference_in_changes_between_members_as_percent_of_their_mean_size": 21.7}, "HSE06-D3(BJ) against r²SCAN+rVV10": {"on_each_member's_sign": {"agree": 1, "disagree": 0, "too_close_to_tell": 2}, "on_each_pair's_order": {"agree": 2, "disagree": 0, "too_close_to_tell": 1}, "mean_difference": -0.0633, "mean_absolute_difference_as_percent_of_the_mean_size": 50.0, "mean_absolute_difference_in_changes_between_members_as_percent_of_their_mean_size": 8.8}, "ωB97M-V against r²SCAN+rVV10": {"on_each_member's_sign": {"agree": 1, "disagree": 0, "too_close_to_tell": 2}, "on_each_pair's_order": {"agree": 2, "disagree": 0, "too_close_to_tell": 1}, "mean_difference": 0.133, "mean_absolute_difference_as_percent_of_the_mean_size": 105.3, "mean_absolute_difference_in_changes_between_members_as_percent_of_their_mean_size": 32.4}}}]}